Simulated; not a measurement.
{"material": "Fm-3m Ir(100) on I-42d CaGeN₂(001)", "family": "metals on semiconductors and insulators", "design": {"substrate": "CaGeN2", "film": "Ir", "fit": 1}, "method": "One abrupt interface between two stoichiometric slabs in vacuum, at 0 K, with the film strained to the substrate. Indices are on the axes of each space group's standard setting. Each crystal was relaxed beforehand in r²SCAN+rVV10 in VASP. The learned potential PET-MAD ranked its faces and endings, and with D3 chose the arrangement, and but for magnetic metals and some other magnets set the film's thinning and inner displacements and each slab's far face, which DFT holds as they are. r²SCAN+rVV10 in our DFT code (PAW, 480 eV, dipole correction) relaxed up to 6 Å on each side of the interface, and the same atoms of each slab alone, for up to three pairs of endings. The values are those of the pair with the highest work of separation less the cost of its two cuts, which is the potential's less what the bare slabs gain in DFT. Band edges are those of the unstrained bulk crystals in HSE06, plus any spin–orbit shift from r²SCAN in VASP, lined up by the atoms' potentials in each slab's middle, and followed to the interface along any field there.", "check_against_measurements": {"summary": "The barriers were compared with published measurements on 249 pairs, whatever face was measured and with a pair's two barriers related by its measured gap, and were 0.45 eV off for electrons and 0.53 for holes (root mean square), with the largest misses on wide gaps. Their differences between two substrates under one metal beat predicting none, though for electrons only narrowly without the gaps of over 5 eV, but those between two metals on one substrate didn't: they were 0.44 eV off against 0.38, though 70% of those measured at 0.2 eV or more had the right sign. The works were compared with those of 62 pairs, mostly from liquid drops on ceramics or glass and then raised by 28% (the median by which the solid metals' calculated surface energies exceed their liquids' measured surface tensions), and were 0.76 J/m² too high on average, most of all on nitrides, SiC and diamond, and their differences were worse than predicting none (1.04 against 0.54 J/m²). The dipole is unchecked. Where two metals' barriers were calculated to differ by 0.65 eV or more, the measured difference was typically a third of that, so a ranking of metals is the calculation's, and may not hold in real contacts. The 25 electron barriers that were calculated at 0.6 eV or less, with 1.5 eV or more for holes, were 0.5 eV too low on average. About a fifth of the library was added after this comparison: most of its magnets, ordered alloys and semimetals, every crystal of over 24 atoms, and those with Pr, Nd or a noble gas. Eleven electron barriers with those metals, seven of them Cr's, were then 0.77 eV off, or 0.43 without Cr on BN, which was 2.2 eV too low. Three more were stopped unfinished.", "properties": {"electron barrier": {"bar": "missed, with an error in a change of substrate of 0.63 eV, against a bar of 0.40 and 1.31 for predicting no change", "least_change_taken_as_resolved": "0.65 eV"}, "hole barrier": {"bar": "missed, with an error in a change of substrate of 0.80 eV, against a bar of 0.40 and 1.71 for predicting no change", "least_change_taken_as_resolved": "0.8 eV"}}, "failed": {"a barrier's change between two metals on one substrate": "an error of 0.44 eV, against a bar of 0.40 and 0.38 for predicting no change", "work of separation": "an error in a change of 1.04 J/m², against a bar of 0.45 and 0.54 for predicting no change"}}, "known_limit": "Against measurements of liquid metals on crystals with a gap, this method's works of separation did worse than predicting no change. They are those of ideal, clean faces, and can be many times the measured ones, above all on diamond, SiC and nitrides.", "warnings": ["Nothing tests how far the two crystals would react in time, or whether this interface could be grown. Other faces, endings or oxygen contents can give very different values."], "caution": "Some of these results are doubtful; see the notes after them.", "substrate": {"formula": "CaGeN2", "space_group": "I-42d", "lattice_lengths_A": [5.435, 5.435, 7.067], "face": "(001)", "cells_in_the_ending": 1, "outer_planes_before_relaxing": "N, CaGe at 0.9 Å, N₂ at 1.8 Å, CaGe at 2.7 Å (the cut goes through a plane of N₂, and leaves it partly filled, with N)", "on_the_relaxed_bare_face": "each element's outermost atom lies at a depth of 0.0 Å for N, 0.4 Å for Ca and 0.7 Å for Ge", "hse06_gap_eV": 4.01, "r2scan_rvv10_gap_without_spin_orbit_coupling_eV": 3.28, "spin_orbit_coupling_included": true, "bare_ionisation_energy_eV": 5.28, "bare_electron_affinity_eV": 1.27}, "film": {"formula": "Ir", "space_group": "Fm-3m", "lattice_lengths_A": [3.833, 3.833, 3.833], "face": "(100)", "cells_in_the_ending": 1, "outer_planes_before_relaxing": "Ir, Ir at 1.9 Å", "note": "The lattice lengths are the unstrained crystal's, and the bare levels the strained film's.", "bare_work_function_eV": 5.73}, "fit": "4 cells of Ir(100) on 1 of CaGeN₂(001), with [01-1] along [010], in 29.5 Å² and 72 atoms; the film is strained by +0.3% and +0.3% in the plane and −0.1% along its normal", "values": {"electron_barrier_eV": 2.75, "hole_barrier_eV": 1.25, "work_of_separation_J_per_m2": 3.34, "shortest_distance_across_A": 2.01, "interface_dipole_eV": 1.7}, "standard_errors": {}, "definitions": {"electron_barrier_eV": "The substrate's conduction edge less the Fermi level.", "hole_barrier_eV": "The Fermi level less the substrate's valence edge.", "work_of_separation_J_per_m2": "The energy to part the interface into two relaxed slabs, with the film still strained.", "shortest_distance_across_A": "The shortest distance between an atom of the substrate and one of the film.", "interface_dipole_eV": "How far joining raises the film's levels against the substrate's, from where a common vacuum level puts them."}, "search": ["the learned potential PET-MAD, with D3's dispersion, relaxed 32 placings, and has a work of separation of 3.19 J/m² for this one", "CaGeN₂ ends, before relaxing and in one cell of its face, in N, CaGe at 0.9 Å, N₂ at 1.8 Å, CaGe at 2.7 Å (the cut goes through a plane of N₂, and leaves it partly filled, with N)"], "other_endings": [], "bonding": "shortest distance across 2.01 Å (Ir–N, the film's atom first); contacts within 1.17 times their covalent radii and 0.7 Å of both atoms' shortest: Ir–N 6.8 per nm² at 2.01–2.09 Å, Ir–Ge 3.4 per nm² at 2.46 Å, Ir–Ca 3.4 per nm² at 3.18 Å", "structure": {"cell_A": [[5.435, 0.0, 0.0], [0.0, 5.435, 0.0], [0.0, 0.0, 46.08]], "symbols": "N Ca Ge N N Ca Ge N N Ca Ge N N Ca Ge N N Ca Ge N N Ca Ge N N Ca Ge N N Ca Ge N N Ca Ge N N Ca Ge N N Ca Ge N Ir Ir Ir Ir Ir Ir Ir Ir Ir Ir Ir Ir Ir Ir Ir Ir Ir Ir Ir Ir Ir Ir Ir Ir Ir Ir Ir Ir", "substrate_atoms": 44, "positions_from_the_learned_potential_A": [[0.78, 1.96, 7.1], [2.79, 2.73, 7.48], [0.26, 0.45, 7.77], [4.09, 0.88, 8.57], [1.36, 4.58, 8.48], [0.1, 2.78, 9.42], [2.73, 5.41, 9.44], [3.63, 4.01, 10.26], [1.81, 1.28, 10.4], [5.41, 0.0, 11.22], [2.73, 2.69, 11.22], [1.35, 3.63, 12.07], [4.07, 1.78, 12.14], [2.72, 5.44, 12.98], [0.0, 2.72, 12.98], [0.93, 1.36, 13.87], [4.51, 4.08, 13.87], [2.72, 2.72, 14.75], [0.0, 5.44, 14.75], [4.08, 0.93, 15.63], [1.36, 4.51, 15.63], [0.0, 2.72, 16.52], [2.72, 5.44, 16.52], [3.65, 4.08, 17.4], [1.79, 1.36, 17.4], [0.0, 5.44, 18.28], [2.72, 2.72, 18.28], [1.36, 3.65, 19.17], [4.08, 1.79, 19.17], [2.72, 5.44, 20.05], [0.0, 2.72, 20.05], [0.92, 1.36, 20.94], [4.5, 4.07, 20.91], [2.68, 2.76, 21.94], [5.41, 5.43, 21.8], [4.03, 0.91, 22.63], [1.25, 4.55, 22.83], [5.37, 2.64, 23.57], [2.71, 0.02, 23.59], [3.59, 4.01, 24.32], [1.85, 1.46, 24.41], [0.12, 5.34, 25.16], [2.76, 2.74, 25.45], [4.47, 2.04, 26.06], [4.51, 3.51, 38.98], [0.43, 2.15, 37.16], [4.51, 3.51, 35.24], [0.43, 2.16, 33.31], [4.51, 3.52, 31.38], [0.44, 2.16, 29.48], [4.56, 3.51, 27.53], [1.8, 3.51, 38.98], [3.15, 2.15, 37.16], [1.79, 3.51, 35.24], [3.15, 2.16, 33.31], [1.79, 3.51, 31.41], [3.14, 2.17, 29.5], [1.81, 3.52, 27.57], [4.51, 0.79, 38.98], [0.43, 4.87, 37.16], [4.51, 0.8, 35.24], [0.43, 4.87, 33.31], [4.5, 0.8, 31.4], [0.42, 4.86, 29.45], [4.48, 0.76, 27.62], [1.8, 0.79, 38.98], [3.15, 4.87, 37.16], [1.79, 0.8, 35.24], [3.15, 4.87, 33.31], [1.79, 0.8, 31.38], [3.17, 4.84, 29.45], [1.79, 0.77, 27.68]], "relaxed_positions_A": [[0.78, 1.96, 7.1], [2.79, 2.73, 7.48], [0.26, 0.45, 7.77], [4.09, 0.88, 8.57], [1.36, 4.58, 8.48], [0.1, 2.78, 9.42], [2.73, 5.41, 9.44], [3.63, 4.01, 10.26], [1.81, 1.28, 10.4], [5.41, 0.0, 11.22], [2.73, 2.69, 11.22], [1.35, 3.63, 12.07], [4.07, 1.78, 12.14], [2.72, 5.44, 12.98], [0.0, 2.72, 12.98], [0.93, 1.36, 13.87], [4.51, 4.08, 13.87], [2.72, 2.72, 14.75], [0.0, 5.44, 14.75], [4.08, 0.93, 15.63], [1.36, 4.51, 15.63], [0.0, 2.72, 16.52], [2.72, 5.44, 16.52], [3.65, 4.08, 17.4], [1.79, 1.36, 17.4], [0.0, 5.44, 18.28], [2.72, 2.72, 18.28], [1.36, 3.65, 19.17], [4.08, 1.79, 19.17], [2.72, 5.44, 20.05], [0.0, 2.72, 20.05], [0.92, 1.37, 20.97], [4.49, 4.07, 20.92], [2.69, 2.76, 21.94], [5.4, 5.43, 21.8], [4.04, 0.91, 22.66], [1.25, 4.55, 22.83], [5.39, 2.64, 23.56], [2.71, 0.01, 23.59], [3.6, 3.99, 24.29], [1.84, 1.44, 24.45], [0.07, 5.36, 25.11], [2.78, 2.73, 25.44], [4.48, 2.03, 26.05], [4.53, 3.48, 38.96], [0.45, 2.13, 37.14], [4.52, 3.49, 35.22], [0.45, 2.13, 33.29], [4.53, 3.49, 31.37], [0.46, 2.13, 29.46], [4.56, 3.49, 27.54], [1.81, 3.48, 38.96], [3.17, 2.13, 37.14], [1.81, 3.49, 35.22], [3.16, 2.13, 33.29], [1.81, 3.49, 31.38], [3.15, 2.14, 29.48], [1.81, 3.49, 27.57], [4.53, 0.76, 38.96], [0.45, 4.84, 37.14], [4.52, 0.77, 35.22], [0.45, 4.85, 33.29], [4.52, 0.77, 31.39], [0.44, 4.84, 29.44], [4.5, 0.75, 27.61], [1.81, 0.76, 38.96], [3.17, 4.84, 37.14], [1.81, 0.77, 35.22], [3.16, 4.85, 33.29], [1.81, 0.77, 31.38], [3.17, 4.83, 29.43], [1.8, 0.76, 27.65]], "largest_force_eV_per_A": 0.013}, "notes_on_the_results": {"warnings": ["CaGeN₂'s bare levels, and so the dipole, are those of its partly filled plane, and may be far from a real surface's. So may the line-up, where the crystals hardly bond."]}, "run_times": ["structure search with the learned potential PET-MAD and D3 (72 atoms): 130 s on 16 vCPUs (Intel Xeon).", "r²SCAN+rVV10 potentials and edges of a bulk crystal in our DFT code (8 atoms): 5 s on 16 vCPUs (AMD EPYC).", "HSE06 band edges of a bulk crystal in our DFT code (8 atoms): 9 s on 16 vCPUs (Intel Xeon).", "r²SCAN+rVV10 relaxation of a slab in our DFT code, 3 runs (28 to 72 atoms): 58 to 440 s each on 16 vCPUs (Intel Xeon).", "r²SCAN+rVV10 single point of a slab in our DFT code, 3 runs (28 to 72 atoms): 49 to 224 s each on 16 vCPUs (Intel Xeon)."]}